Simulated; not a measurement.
{"series": "Pairs of Ge on a site of Zr with a defect on a site of Zr in monoclinic ZrO2, at the charge -2", "what_changes": "the partner", "about": "These values are gathered from the members' own records, and the series may have further members that aren't given here. A pair of members is compared in the methods that have both. The methods disagree on it if two put it in opposite orders, each by more than any stated margin, and it's otherwise too close to tell if one is within that margin. Signs are counted likewise. A percentage is null where the mean size is within the margin. Agreement between methods doesn't show that they're right.", "quantities": [{"quantity": "the relaxation volume with the Fermi level tied to the valence band's edge, in Å³", "methods_and_checks": ["Plane-wave PAW DFT, from supercells' stresses, with each method on its own lattice. Against measurements, and as a share of their mean size, HSE06 missed the volumes of 12 dopants in Si, Ge, GaAs and diamond by 20% on average, the pressure shifts of 16 levels in Si, Ge, GaAs and InP by 19%, and the traceless dipoles of 6 defects in Si and diamond by 26%, with every clear sign right. Most of those levels' shifts are largely the band's own. No other host was checked, and so no oxide or nitride."], "members": [{"member": "Ca on a site of Zr", "HSE06": 4.0, "DD-r²SCAN": 6.5, "r²SCAN": 6.6}, {"member": "Ge on a site of Zr", "HSE06": 3.5, "DD-r²SCAN": 6.8, "r²SCAN": 6.6}, {"member": "Mg on a site of Zr", "HSE06": -2.4, "DD-r²SCAN": 0.3, "r²SCAN": 0.1}, {"member": "Nb on a site of Zr", "HSE06": 6.6, "DD-r²SCAN": 10.2, "r²SCAN": 9.4}, {"member": "Si on a site of Zr", "HSE06": 13.0, "DD-r²SCAN": 18.7, "r²SCAN": 18.1}, {"member": "Sr on a site of Zr", "HSE06": 8.7, "DD-r²SCAN": 11.1, "r²SCAN": 11.3}, {"member": "Ti on a site of Zr", "HSE06": 3.8, "DD-r²SCAN": 7.0, "r²SCAN": 6.4}], "agreement": {"margin": 0.7, "all methods": {"on_each_member's_sign": {"agree": 6, "disagree": 0, "too_close_to_tell": 1}, "on_each_pair's_order": {"agree": 18, "disagree": 0, "too_close_to_tell": 3}}, "DD-r²SCAN against HSE06": {"on_each_member's_sign": {"agree": 6, "disagree": 0, "too_close_to_tell": 1}, "on_each_pair's_order": {"agree": 18, "disagree": 0, "too_close_to_tell": 3}, "mean_difference": 3.34, "mean_absolute_difference_as_percent_of_the_mean_size": 55.7, "mean_absolute_difference_in_changes_between_members_as_percent_of_their_mean_size": 21.4}, "r²SCAN against HSE06": {"on_each_member's_sign": {"agree": 6, "disagree": 0, "too_close_to_tell": 1}, "on_each_pair's_order": {"agree": 18, "disagree": 0, "too_close_to_tell": 3}, "mean_difference": 3.04, "mean_absolute_difference_as_percent_of_the_mean_size": 50.7, "mean_absolute_difference_in_changes_between_members_as_percent_of_their_mean_size": 15.2}}}]}